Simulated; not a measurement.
{"subject": "Diffusion of O along the coincidence interface of W(001) with TiN(001)", "series": ["Solutes and the host's own atoms diffusing along the coincidence interface of W(001) with TiN(001), in which the moving element changes", "Diffusion of O along interfaces of W (bcc), in which the liner or cap changes"], "method": "Plane-wave PAW r²SCAN, at a cutoff of 540 eV, with no spin–orbit coupling, zero-point energy, tunnelling or entropy. The periodic cell has 143 sites and one defect, 9.0 Å from its images. Its size is fixed, as are the atoms at its second interface, 14.6 Å away through the W and 8.7 Å on the other side. The perfect crystal's cell has 128 sites, and meshes that are about as dense. A learned potential proposed the defect's forms and the hops between them, some of several atoms at once, from 4.5 Å into the W, where heights are negative, to 1.0 Å beyond the interface. The guest wasn't tried on the sites of the TiN or inside that, where it may lie lower. An optimiser of ours then relaxed on r²SCAN's forces the forms that might be lowest, and the forms and saddles of the lowest routes, aiming at 0.03 eV/Å, on 5 k-points and with a Gaussian smearing of 0.25 eV. Those runs had no spin. Hops in which atoms pass from site to site in a ring round the cell were left out. Each relaxed hop was traced from end to end, in steps that move no atom by more than about 1 Å, so a short one may have no points but its ends and its top. No frequencies were calculated. Each energy is a single point on 30 k-points, with a search for lower electronic states, extrapolated from a smearing of 0.15 eV. There the program solves a few k-points and interpolates to the rest, and the search's trials take a coarser mesh. The other methods are such single points on r²SCAN's deciding structures, on 30 k-points, scaled to their own volume of W: PBEsol (510 eV, lengths × 0.9952) and RPBE (510 eV, lengths × 1.0091). Lengths, charges and moments are r²SCAN's. A route is a chain of hops that carries O on without end, at least partly along the named direction, and its migration barrier is its highest point over that defect's lowest form. Each activation energy counts from the lowest state in its own cell, so where the interface binds the mover it can have a higher one than the crystal and still carry more. An activation energy adds the cost of forming that defect from the lowest state of O in the same cell, with the host's atoms taken from or given to the perfect crystal. O was made to travel only as an interstitial.", "known_errors": "In random cases without a gap, a second search, twice as hard and on another potential, changed the easiest direction's value by 0.03 eV on average (2% of the mean value), and by over 0.1 eV in 4 of 32, and the other direction's by 0.02 eV on average (1% of the mean value), and by over 0.1 eV in 3 of 32. In tests, mostly of metals' grain boundaries, a new search in a cell of about twice the area changed the easiest direction's value by 0.15 eV on average (8% of the mean value), and by over 0.1 eV in 7 of 12, and the other direction's by 0.13 eV on average (6% of the mean value), and by over 0.1 eV in 3 of 11. One ordered boundary or interface at 0 K isn't a real one, which is more disordered and has many routes.", "lab_check": "This sort missed its lab check, of activation energies along wires' interfaces. Differences between liners or caps were off by 0.39 eV, or 128% of their measured size. Real liners and caps are often amorphous, and ours are crystals.", "clean_interface": {"method": "r²SCAN", "surface_cells_of_wire_and_partner": [8, 9], "angle_between_their_shortest_lattice_vectors_deg": 45.0, "wire_strain_percent": 0, "partner_principal_strains_percent": [-0.2, -0.2], "wire_thickness_A": 14.6, "partner_thickness_A": 8.7, "wire_atoms_in_a_full_layer": 8, "wire_atoms_added_at_the_interface": -1, "wires_outer_layers": [{"atoms": 7, "spacing_from_the_partners_first_layer_A": 2.14}], "pairs_across_the_interface": {"W-N": {"shortest_A": 2.17, "within_2.8_A": {"pairs_per_nm2": 8.7, "mean_A": 2.23}}, "W-Ti": {"shortest_A": 2.57, "within_3.86_A": {"pairs_per_nm2": 39.8, "mean_A": 3.21}}}, "work_of_separation_J_m2": 2.54, "parted_face": "The faces keep the interface's own arrangement or number of atoms, so they aren't both perfect.", "work_of_adhesion_against_a_perfect_face_J_m2": 2.47, "work_of_parting_one_layer_within_the_wire_J_m2": 5.62, "found_by": "learned potentials' searches over translations and the number of the wire's atoms, with the lowest forms relaxed in r²SCAN. The orientation and termination were chosen, and the interface was kept sharp."}, "in_the_perfect_crystal": [{"defect": "O on a site", "searched": {"PET-MAD": {"starts": 5, "forms": 1}, "r²SCAN": {"forms": 1}}, "forms": [{"form": "A", "O": {"neighbours_A": {"W": [2.05, 2.21, 2.21, 2.21, 2.21]}, "next_atom_beyond_those_A": 3.44, "Voronoi_volume_A3": 13.7, "from_the_nearest_W_site_A": 1.29, "Bader_charge_e": -1.23}, "over_the_lowest_form_eV": {"r²SCAN": 0.0}}], "lowest_form_over_the_lowest_state_of_O_here_eV": {"r²SCAN": 0.28, "PBEsol": 0.25, "RPBE": 0.18}}, {"defect": "O as an interstitial", "searched": {"PET-MAD": {"starts": 22, "forms": 2, "paths": 61}, "r²SCAN": {"forms": 1, "paths": 6, "further_tops_looked_at": 6}}, "forms": [{"form": "A", "O": {"neighbours_A": {"W": [1.95, 1.95, 1.95, 1.96]}, "next_atom_beyond_those_A": 2.91, "Voronoi_volume_A3": 10.2, "Bader_charge_e": -1.31}, "over_the_lowest_form_eV": {"r²SCAN": 0.0}}], "lowest_form_over_the_lowest_state_of_O_here_eV": {"r²SCAN": 0.0, "PBEsol": 0.0, "RPBE": 0.0}, "main_hops": [{"hop": 1, "between_forms": ["A", "A"], "atoms_that_move_A": [["O", 1.12]], "O_at_the_top": {"neighbours_A": {"W": [1.92, 1.92, 2.01, 2.27, 2.28]}, "next_atom_beyond_those_A": 2.69, "Voronoi_volume_A3": 10.0, "Bader_charge_e": -1.32}, "top_over_its_two_ends_eV": {"r²SCAN": [0.17, 0.17]}, "top_over_the_lowest_form_eV": {"r²SCAN": 0.17}}], "lowest_route_in_any_direction": {"hops_in_a_repeat": 3, "repeat_A": 2.74, "highest_hop": 1, "migration_barrier_eV": {"r²SCAN": 0.17, "PBEsol": 0.2, "RPBE": 0.21}}}], "at_the_interface": [{"defect": "O on a site", "searched": {"PET-MAD": {"starts": 39, "forms": 24}, "r²SCAN": {"forms": 4}}, "forms": [{"form": "A", "O": {"height_A": -1.12, "neighbours_A": {"Ti": [1.99], "W": [2.1, 2.1, 2.11]}, "next_atom_beyond_those_A": 2.63, "Voronoi_volume_A3": 13.5, "from_the_nearest_W_site_A": 1.22, "Bader_charge_e": -1.25}, "over_the_lowest_form_eV": {"r²SCAN": 0.0}}]}, {"defect": "O as an interstitial", "searched": {"PET-MAD": {"starts": 224, "forms": 74, "paths": 478}, "r²SCAN": {"forms": 15, "paths": 5, "further_tops_looked_at": 31}}, "forms": [{"form": "A", "O": {"height_A": -1.14, "neighbours_A": {"W": [2.08, 2.13, 2.14], "Ti": [2.12]}, "next_atom_beyond_those_A": 2.59, "Voronoi_volume_A3": 13.7, "Bader_charge_e": -1.24}, "over_the_lowest_form_eV": {"r²SCAN": 0.0}}, {"form": "B", "O": {"height_A": -1.07, "neighbours_A": {"W": [1.99, 2.09, 2.17, 2.17], "Ti": [2.26]}, "next_atom_beyond_those_A": 2.72, "Voronoi_volume_A3": 11.5, "Bader_charge_e": -1.29}, "over_the_lowest_form_eV": {"r²SCAN": 0.13}}, {"form": "C", "O": {"height_A": -1.06, "neighbours_A": {"W": [1.98, 2.08, 2.17, 2.18], "Ti": [2.26]}, "next_atom_beyond_those_A": 2.79, "Voronoi_volume_A3": 11.5, "Bader_charge_e": -1.29}, "over_the_lowest_form_eV": {"r²SCAN": 0.13}}, {"form": "D", "O": {"height_A": -1.03, "neighbours_A": {"W": [1.99, 2.06, 2.18, 2.19], "Ti": [2.22]}, "next_atom_beyond_those_A": 2.85, "Voronoi_volume_A3": 11.5, "Bader_charge_e": -1.3}, "over_the_lowest_form_eV": {"r²SCAN": 0.17}}, {"form": "E", "O": {"height_A": -0.77, "neighbours_A": {"Ti": [2.01], "W": [2.03, 2.03, 2.23, 2.32], "N": [2.54, 2.59]}, "next_atom_beyond_those_A": 3.03, "Voronoi_volume_A3": 11.2, "Bader_charge_e": -1.31}, "over_the_lowest_form_eV": {"r²SCAN": 0.56}}, {"form": "F", "O": {"height_A": -1.09, "neighbours_A": {"W": [2.01, 2.06, 2.15, 2.15], "Ti": [2.3]}, "next_atom_beyond_those_A": 2.74, "Voronoi_volume_A3": 11.4, "Bader_charge_e": -1.29}, "over_the_lowest_form_eV": {"r²SCAN": 0.64}}, {"form": "G", "O": {"height_A": -1.13, "neighbours_A": {"W": [2.01, 2.07, 2.13, 2.14], "Ti": [2.4]}, "next_atom_beyond_those_A": 2.71, "Voronoi_volume_A3": 11.5, "Bader_charge_e": -1.28}, "atoms_between_sites": ["O", "W"], "host_atoms_well_off_their_sites": 1, "over_the_lowest_form_eV": {"r²SCAN": 0.82}}], "lowest_form_over_the_lowest_state_of_O_here_eV": {"r²SCAN": 0.0, "PBEsol": 0.0, "RPBE": 0.0}, "main_hops": [{"hop": 1, "between_forms": ["E", "G"], "atoms_that_move_A": [["O", 1.24], ["W", 0.84]], "O_at_the_top": {"height_A": -0.83, "neighbours_A": {"W": [2.01, 2.04, 2.11], "Ti": [2.01]}, "next_atom_beyond_those_A": 2.52, "Voronoi_volume_A3": 11.4, "Bader_charge_e": -1.28}, "top_over_its_two_ends_eV": {"r²SCAN": [0.61, 0.35]}, "top_over_the_lowest_form_eV": {"r²SCAN": 1.17}}, {"hop": 2, "between_forms": ["C", "D"], "atoms_that_move_A": [["O", 2.4]], "O_at_the_top": {"height_A": -0.62, "neighbours_A": {"W": [1.97, 2.08, 2.53, 2.59], "Ti": [2.25, 2.31], "N": [2.39, 2.47]}, "next_atom_beyond_those_A": 3.24, "Voronoi_volume_A3": 11.2, "Bader_charge_e": -1.24}, "top_over_its_two_ends_eV": {"r²SCAN": [1.33, 1.3]}, "top_over_the_lowest_form_eV": {"r²SCAN": 1.47}}, {"hop": 3, "between_forms": ["F", "D"], "atoms_that_move_A": [["O", 2.36]], "O_at_the_top": {"height_A": -0.73, "neighbours_A": {"W": [1.98, 2.02, 2.19], "N": [2.3], "Ti": [2.32]}, "next_atom_beyond_those_A": 2.64, "Voronoi_volume_A3": 11.2, "Bader_charge_e": -1.23}, "top_over_its_two_ends_eV": {"r²SCAN": [1.08, 1.55]}, "top_over_the_lowest_form_eV": {"r²SCAN": 1.72}}, {"hop": 4, "between_forms": ["C", "G"], "atoms_that_move_A": [["O", 2.42], ["W", 0.92]], "O_at_the_top": {"height_A": -0.76, "neighbours_A": {"W": [1.98, 2.03, 2.13], "N": [2.31], "Ti": [2.36]}, "next_atom_beyond_those_A": 2.59, "Voronoi_volume_A3": 11.3, "Bader_charge_e": -1.23}, "top_over_its_two_ends_eV": {"r²SCAN": [1.62, 0.93]}, "top_over_the_lowest_form_eV": {"r²SCAN": 1.75}}], "lowest_route_along_[010]": {"hops_in_a_repeat": 5, "repeat_A": {"[010]": 6.34, "[-100]": 6.34}, "highest_hop": 4, "migration_barrier_eV": {"r²SCAN": 1.75, "PBEsol": 1.64, "RPBE": 1.58}}, "lowest_route_along_[-100]": {"hops_in_a_repeat": 5, "repeat_A": {"[010]": 6.34, "[-100]": 6.34}, "highest_hop": 4, "migration_barrier_eV": {"r²SCAN": 1.75, "PBEsol": 1.64, "RPBE": 1.58}}}], "result": {"in the perfect crystal": {"carried_in_r²SCAN_by": "O as an interstitial", "activation_energy_eV": {"r²SCAN": 0.17, "PBEsol": 0.2, "RPBE": 0.21}}, "along [010]": {"carried_in_r²SCAN_by": "O as an interstitial", "activation_energy_eV": {"r²SCAN": 1.75, "PBEsol": 1.64, "RPBE": 1.58}}, "along [-100]": {"carried_in_r²SCAN_by": "O as an interstitial", "activation_energy_eV": {"r²SCAN": 1.75, "PBEsol": 1.64, "RPBE": 1.58}}, "segregation_energy_eV_negative_if_bound": {"r²SCAN": -3.96, "PBEsol": -3.72, "RPBE": -3.64}, "easiest_top_over_the_lowest_state_in_the_perfect_crystal_eV": {"r²SCAN": -2.2, "PBEsol": -2.08, "RPBE": -2.06}, "easiest_direction_less_the_perfect_crystal_eV": {"r²SCAN": 1.59, "PBEsol": 1.44, "RPBE": 1.37}, "agreement": "The methods agree on the sign. In r²SCAN, PBEsol and RPBE the activation energy is higher along the interface. They span 0.22 eV, or 14% of the largest.", "with_the_segregation_energy_counted": {"about": "That difference plus the segregation energy is the change in the activation energy of the flux of O, while it's dilute and in equilibrium with the perfect crystal. A strongly bound one soon fills its sites, and then gains less.", "easiest_direction_less_the_perfect_crystal_eV": {"r²SCAN": -2.37, "PBEsol": -2.28, "RPBE": -2.27}, "agreement": "The methods agree on the sign. In r²SCAN, PBEsol and RPBE that flux has a lower activation energy along the interface. They span 0.10 eV, or 4% of the largest."}, "log10_rates": {"about": "The common logarithm of (kT/h) exp(−E/kT), per second, with that activation energy as E. The prefactor is assumed, and entropies and correlation are left out, so it may be off by a few powers of ten.", "at_100_C": {"easiest direction": {"r²SCAN": -10.7, "PBEsol": -9.3, "RPBE": -8.4, "spread": 2.3}, "perfect crystal": {"r²SCAN": 10.6, "PBEsol": 10.2, "RPBE": 10.1, "spread": 0.5}}, "at_400_C": {"easiest direction": {"r²SCAN": 0.0, "PBEsol": 0.9, "RPBE": 1.3, "spread": 1.3}, "perfect crystal": {"r²SCAN": 11.9, "PBEsol": 11.6, "RPBE": 11.6, "spread": 0.3}}}}, "structures": {"of": "O as an interstitial, at the interface, relaxed in r²SCAN", "cell_A": [[6.3378, 6.3378, 0.0], [-6.3378, 6.3378, 0.0], [-0.3245, -0.1591, 23.2528]], "interface_at_z_A": 11.63, "symbols": "W W W W W W W W Ti N Ti N Ti N Ti N Ti N Ti N Ti N Ti N Ti N W W W W W W W W W W W W W W W W W W W W W W W W W W W W W W W W W W W W W W W W W W W W W W W W W W W W W W W W W W W W W W W Ti N Ti N Ti N Ti N Ti N Ti N Ti N Ti N Ti N Ti N Ti N Ti N Ti N Ti N Ti N Ti N Ti N Ti N Ti N Ti N Ti N Ti N Ti N Ti N Ti N Ti N Ti N O", "lowest_form_A": [[5.82, -5.66, 21.23], [5.84, -2.35, 21.23], [2.57, -2.35, 21.23], [2.66, 0.99, 21.28], [9.19, -2.43, 21.35], [8.93, 0.67, 21.23], [5.76, 1.0, 21.26], [5.55, 3.93, 21.37], [6.41, -4.27, 19.05], [-0.03, -0.02, 19.1], [2.07, -0.14, 19.0], [2.14, -2.21, 19.09], [4.22, -2.2, 18.96], [4.22, -4.28, 18.87], [10.56, -0.16, 19.13], [4.22, 4.1, 19.36], [6.41, 4.2, 19.0], [6.3, 1.95, 19.12], [8.38, 2.06, 19.04], [8.47, -0.02, 19.1], [8.36, -2.13, 18.97], [2.14, 1.96, 19.13], [4.22, 2.05, 19.14], [4.22, -0.14, 18.91], [6.37, -0.15, 19.0], [6.3, -2.21, 19.07], [7.35, -3.94, 22.76], [7.35, -0.78, 22.75], [4.2, -0.77, 22.72], [4.19, 2.37, 22.9], [10.53, -0.75, 22.84], [4.2, -3.95, 22.72], [7.38, 2.4, 22.77], [1.04, -0.79, 22.75], [9.24, -2.2, 1.15], [9.26, 0.98, 1.13], [6.1, 0.95, 1.14], [6.1, 4.14, 1.16], [6.1, -5.36, 1.13], [6.08, -2.2, 1.12], [2.93, -2.2, 1.12], [2.91, 0.95, 1.14], [10.84, -0.61, 2.72], [4.5, -3.79, 2.68], [7.67, 2.55, 2.7], [1.33, -0.62, 2.7], [7.66, -3.79, 2.7], [7.66, -0.62, 2.7], [4.5, -0.63, 2.68], [4.5, 2.55, 2.74], [9.24, 0.96, 4.29], [2.9, -2.21, 4.28], [6.07, 4.13, 4.29], [6.07, -5.38, 4.28], [6.08, -2.2, 4.28], [6.07, 0.97, 4.29], [2.9, 0.96, 4.29], [9.24, -2.2, 4.3], [4.48, -3.8, 5.84], [4.48, -0.61, 5.84], [1.3, -0.62, 5.88], [7.65, -3.79, 5.88], [7.65, -0.62, 5.87], [7.64, 2.55, 5.88], [4.47, 2.55, 5.9], [10.81, -0.62, 5.89], [6.04, -2.2, 7.41], [6.07, 0.96, 7.44], [2.88, 0.96, 7.46], [9.21, -2.2, 7.46], [9.22, 0.97, 7.46], [2.88, -2.2, 7.43], [6.05, 4.13, 7.44], [6.07, -5.37, 7.44], [7.58, -0.64, 9.09], [7.63, 2.56, 9.07], [4.45, 2.54, 9.08], [10.79, -0.61, 9.07], [4.48, -3.78, 8.97], [4.48, -0.63, 8.97], [1.29, -0.64, 9.07], [7.58, -3.77, 9.09], [9.18, 1.1, 10.58], [3.22, -2.2, 10.53], [6.08, 4.13, 10.55], [5.95, -5.24, 10.56], [5.95, 0.82, 10.56], [2.84, 0.82, 10.58], [9.25, -2.2, 10.57], [6.42, 2.08, 12.79], [6.32, -0.06, 12.53], [8.41, -0.16, 12.74], [8.54, -2.21, 12.68], [4.31, 4.13, 12.82], [4.27, 2.06, 12.84], [4.26, -0.14, 12.67], [4.18, -2.2, 12.5], [6.33, -2.21, 12.43], [6.32, -4.36, 12.53], [2.08, 2.09, 12.74], [2.17, -0.02, 12.67], [2.06, -2.21, 12.8], [8.51, 1.94, 12.67], [4.26, -4.27, 12.66], [10.61, -0.13, 12.83], [0.08, -0.16, 12.8], [6.36, 4.13, 12.7], [6.34, -0.11, 14.74], [6.35, -2.2, 14.68], [8.47, -2.2, 14.85], [2.12, 2.03, 14.84], [4.22, 1.98, 14.8], [4.24, -0.11, 14.78], [4.24, -2.21, 14.72], [4.25, -4.3, 14.78], [6.34, -4.3, 14.73], [0.02, -0.08, 14.86], [2.17, -0.06, 14.79], [2.13, -2.2, 14.82], [8.5, 1.99, 14.78], [8.46, -0.1, 14.83], [10.56, -0.05, 14.79], [4.24, 4.13, 14.9], [6.34, 4.13, 14.86], [6.36, 2.01, 14.86], [6.33, -2.22, 16.88], [6.35, -4.31, 16.91], [2.14, 2.02, 16.98], [2.12, -0.09, 16.92], [4.24, -0.04, 16.95], [4.24, -2.2, 16.87], [4.24, -4.35, 16.96], [10.57, -0.11, 16.98], [-0.02, -0.05, 16.96], [6.34, 4.13, 16.95], [2.13, -2.22, 16.9], [8.45, 2.02, 16.92], [8.48, -0.07, 16.96], [8.45, -2.2, 16.93], [4.23, 4.12, 17.01], [4.23, 2.04, 16.99], [6.31, 2.0, 16.98], [6.34, -0.1, 16.9], [7.17, -2.2, 10.49]], "top_of_the_easiest_route_A": [[5.82, -5.66, 21.23], [5.84, -2.35, 21.23], [2.57, -2.35, 21.23], [2.66, 0.99, 21.28], [9.19, -2.43, 21.35], [8.93, 0.67, 21.23], [5.76, 1.0, 21.26], [5.55, 3.93, 21.37], [6.41, -4.27, 19.05], [-0.03, -0.02, 19.1], [2.07, -0.14, 19.0], [2.14, -2.21, 19.09], [4.22, -2.2, 18.96], [4.22, -4.28, 18.87], [10.56, -0.16, 19.13], [4.22, 4.1, 19.36], [6.41, 4.2, 19.0], [6.3, 1.95, 19.12], [8.38, 2.06, 19.04], [8.47, -0.02, 19.1], [8.36, -2.13, 18.97], [2.14, 1.96, 19.13], [4.22, 2.05, 19.14], [4.22, -0.14, 18.91], [6.37, -0.15, 19.0], [6.3, -2.21, 19.07], [7.36, -3.96, 22.76], [7.37, -0.8, 22.74], [4.21, -0.79, 22.72], [4.21, 2.35, 22.9], [10.54, -0.76, 22.83], [4.21, -3.97, 22.71], [7.4, 2.38, 22.76], [1.05, -0.8, 22.74], [9.28, -2.22, 1.14], [9.28, 0.95, 1.12], [6.13, 0.92, 1.12], [6.14, 4.11, 1.14], [6.13, -5.39, 1.12], [6.11, -2.23, 1.11], [2.96, -2.23, 1.11], [2.94, 0.92, 1.13], [10.88, -0.65, 2.7], [4.54, -3.82, 2.66], [7.71, 2.51, 2.69], [1.37, -0.66, 2.69], [7.7, -3.83, 2.68], [7.71, -0.65, 2.68], [4.54, -0.66, 2.67], [4.54, 2.51, 2.72], [9.3, 0.92, 4.27], [2.96, -2.25, 4.26], [6.13, 4.09, 4.28], [6.13, -5.42, 4.26], [6.13, -2.25, 4.26], [6.13, 0.92, 4.27], [2.96, 0.91, 4.27], [9.3, -2.25, 4.27], [4.54, -3.85, 5.82], [4.54, -0.67, 5.82], [1.37, -0.68, 5.85], [7.72, -3.85, 5.83], [7.72, -0.67, 5.84], [7.71, 2.48, 5.86], [4.55, 2.49, 5.88], [10.88, -0.68, 5.86], [6.15, -2.27, 7.4], [6.14, 0.9, 7.44], [2.95, 0.9, 7.43], [9.3, -2.28, 7.41], [9.29, 0.9, 7.45], [2.96, -2.28, 7.39], [6.14, 4.06, 7.42], [6.15, -5.44, 7.41], [7.68, -0.76, 9.0], [7.74, 2.49, 9.06], [4.54, 2.45, 9.07], [10.93, -0.73, 9.0], [4.58, -3.85, 8.95], [4.52, -0.75, 8.92], [1.38, -0.72, 9.05], [7.71, -3.85, 9.02], [9.6, 0.84, 10.54], [3.32, -2.27, 10.55], [6.09, 4.14, 10.52], [6.11, -5.18, 10.56], [5.92, 0.62, 10.55], [2.88, 0.76, 10.57], [9.16, -2.29, 10.54], [6.4, 2.09, 12.82], [6.28, -0.04, 12.58], [8.38, -0.1, 12.69], [8.47, -2.18, 12.59], [4.26, 4.15, 12.79], [4.24, 2.08, 12.85], [4.21, -0.11, 12.72], [4.15, -2.19, 12.56], [6.31, -2.19, 12.58], [6.28, -4.34, 12.54], [2.04, 2.1, 12.68], [2.14, 0.0, 12.68], [2.03, -2.18, 12.83], [8.43, 2.09, 12.98], [4.18, -4.25, 12.71], [10.5, -0.04, 12.72], [0.05, -0.14, 12.79], [6.32, 4.15, 12.68], [6.31, -0.08, 14.77], [6.32, -2.19, 14.69], [8.44, -2.18, 14.78], [2.09, 2.05, 14.82], [4.18, 2.02, 14.8], [4.22, -0.08, 14.81], [4.21, -2.18, 14.76], [4.23, -4.29, 14.81], [6.32, -4.3, 14.72], [-0.02, -0.06, 14.84], [2.13, -0.03, 14.8], [2.1, -2.17, 14.85], [8.48, 2.02, 14.88], [8.43, -0.08, 14.82], [10.52, -0.04, 14.77], [4.21, 4.16, 14.86], [6.3, 4.16, 14.86], [6.32, 2.04, 14.87], [6.32, -2.21, 16.88], [6.34, -4.3, 16.91], [2.13, 2.03, 16.99], [2.1, -0.07, 16.92], [4.22, -0.03, 16.95], [4.22, -2.19, 16.89], [4.24, -4.35, 16.97], [10.55, -0.1, 16.96], [-0.04, -0.05, 16.95], [6.32, 4.15, 16.96], [2.12, -2.19, 16.93], [8.43, 2.03, 16.98], [8.47, -0.06, 16.97], [8.44, -2.2, 16.91], [4.21, 4.14, 17.02], [4.21, 2.05, 16.99], [6.28, 2.02, 16.99], [6.33, -0.08, 16.91], [7.62, 1.58, 10.87]]}, "run_times": ["search for forms and paths on the learned potential PET-MAD, 19 runs (128 to 144 atoms): 3 to 2,952 s each on 8 vCPUs (AMD EPYC, Intel Xeon).", "search for forms and paths on the learned potential PET-MAD (144 atoms): 4,343 s on 16 vCPUs (Intel Xeon).", "r²SCAN relaxations of forms, paths and saddles in the DFT code, 50 runs (128 to 144 atoms): 127 to 3,894 s each on 8 vCPUs (AMD EPYC, AMD EPYC 9755, Intel Xeon).", "r²SCAN single point, with a search for lower electronic states, in the DFT code, 16 runs (128 to 144 atoms): 40 to 67 s each on one H100.", "PBEsol stresses of the perfect crystal, for its lattice, in the DFT code (1 atoms): 4 s on 16 vCPUs (AMD EPYC).", "PBEsol single point, with a search for lower electronic states, in the DFT code, 8 runs (128 to 144 atoms): 16 to 33 s each on one H100.", "RPBE stresses of the perfect crystal, for its lattice, in the DFT code (1 atoms): 5 s on 16 vCPUs (AMD EPYC).", "RPBE single point, with a search for lower electronic states, in the DFT code, 8 runs (128 to 144 atoms): 16 to 29 s each on one H100.", "r²SCAN single point, with a search for lower electronic states, in the DFT code (128 atoms): 533 s on 16 vCPUs (AMD EPYC).", "PBEsol single point, with a search for lower electronic states, in the DFT code (128 atoms): 125 s on 16 vCPUs (AMD EPYC).", "RPBE single point, with a search for lower electronic states, in the DFT code (128 atoms): 130 s on 16 vCPUs (AMD EPYC)."]}